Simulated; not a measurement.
{"material": "Cmce Ba₅Sb₄(100) on P6₃/mmc BN(0001)", "family": "junctions of semiconductors and insulators", "design": {"substrate": "BN", "film": "Ba5Sb4", "fit": 1}, "method": "One abrupt interface between two stoichiometric slabs in vacuum, at 0 K, with the film strained to the substrate. Indices are on the axes of each space group's standard setting. Each crystal was relaxed beforehand in r²SCAN+rVV10 in VASP. The learned potential PET-MAD ranked its faces and endings, and with D3 chose the arrangement, and but for magnetic metals and some other magnets set the film's thinning and inner displacements and each slab's far face, which DFT holds as they are. r²SCAN+rVV10 in our DFT code (PAW, 480 eV, dipole correction) relaxed up to 6 Å on each side of the interface, and the same atoms of each slab alone, for up to three pairs of endings. The values are those of the pair with the highest work of separation less the cost of its two cuts, which is the potential's less what the bare slabs gain in DFT. Band edges are those of the unstrained bulk crystals in HSE06, plus any spin–orbit shift from r²SCAN in VASP, lined up by the atoms' potentials in each slab's middle, and followed to the interface along any field there.", "check_against_measurements": {"summary": "The valence offsets were compared with published measurements on 103 pairs, whatever face was measured, and the conduction offsets on 40, many of them derived from measured gaps. They were 0.91 and 0.93 eV off (root mean square). Half of the valence offsets were within 0.38 eV, but 19 missed by over 1 eV, and the worst by 3.9 eV. Sorted afterwards, those with a face that is said to be made neutral by a partly filled plane, or with a warning of a field, did no better than predicting no change, and those with a gap of over 6 eV were about 1.2 eV off. The work and the dipole are unchecked. About a fifth of the library was added after this comparison: most of its magnets, ordered alloys and semimetals, every crystal of over 24 atoms, and those with Pr, Nd or a noble gas.", "properties": {"valence offset": {"bar": "missed, with a mean error in a change of 0.92 eV, against a bar of 0.35 and 1.76 for predicting no change", "least_change_taken_as_resolved": "0.95 eV"}, "conduction offset": {"bar": "missed, with a mean error in a change of 0.70 eV, against a bar of 0.35 and 1.42 for predicting no change", "least_change_taken_as_resolved": "0.95 eV"}}}, "known_limit": "Our DFT code often warns that a k-mesh, which is shifted off Γ, lacks the crystal's symmetry. For 107 bulk crystals with that warning, the HSE06 gaps were within 0.1 eV of VASP's. Its effect on the slabs is untested.", "warnings": ["Nothing tests how far the two crystals would react in time, or whether this interface could be grown. Other faces, endings or oxygen contents can give very different values."], "substrate": {"formula": "BN", "space_group": "P6_3/mmc", "lattice_lengths_A": [2.502, 2.502, 6.471], "face": "(0001)", "cells_in_the_ending": 1, "outer_planes_before_relaxing": "BN, BN at 3.2 Å", "on_the_relaxed_bare_face": "each element's outermost atom lies at a depth of 0.0 Å for B and 0.0 Å for N", "hse06_gap_eV": 5.52, "r2scan_rvv10_gap_without_spin_orbit_coupling_eV": 4.72, "spin_orbit_coupling_included": false, "bare_ionisation_energy_eV": 6.58, "bare_electron_affinity_eV": 1.07}, "film": {"formula": "Ba5Sb4", "space_group": "Cmce", "lattice_lengths_A": [17.812, 9.064, 9.107], "face": "(100)", "cells_in_the_ending": 1, "outer_planes_before_relaxing": "Sb₂, Ba₄ at 0.9 Å", "on_the_relaxed_bare_face": "each element's outermost atom lies at a depth of 0.0 Å for Sb and 0.8 Å for Ba", "note": "The lattice lengths are the unstrained crystal's, and the bare levels the strained film's.", "hse06_gap_eV": 0.71, "r2scan_rvv10_gap_without_spin_orbit_coupling_eV": 0.46, "spin_orbit_coupling_included": true, "bare_ionisation_energy_eV": 4.5, "bare_electron_affinity_eV": 3.79}, "fit": "1 cell of Ba₅Sb₄(100) on 15 of BN(0001), with [001] along [7-5-20], in 81.3 Å² and 234 atoms; the film is strained by +1.2% and −2.6% in the plane and +0.6% along its normal", "values": {"valence_offset_eV": 2.66, "conduction_offset_eV": -2.15, "work_of_separation_J_per_m2": 0.24, "shortest_distance_across_A": 3.56, "interface_dipole_eV": 0.58, "alignment": "straddling (type I), with the lower conduction edge in Ba₅Sb₄ and the higher valence edge in Ba₅Sb₄"}, "standard_errors": {}, "definitions": {"valence_offset_eV": "The film's valence edge less the substrate's.", "conduction_offset_eV": "The film's conduction edge less the substrate's.", "work_of_separation_J_per_m2": "The energy to part the interface into two relaxed slabs, with the film still strained.", "shortest_distance_across_A": "The shortest distance between an atom of the substrate and one of the film.", "interface_dipole_eV": "How far joining raises the film's levels against the substrate's, from where a common vacuum level puts them."}, "search": ["the learned potential PET-MAD, with D3's dispersion, relaxed 32 placings, and has a work of separation of 0.20 J/m² for this one", "BN ends, before relaxing and in one cell of its face, in BN, BN at 3.2 Å", "Ba₅Sb₄ ends, before relaxing and in one cell of its face, in Sb₂, Ba₄ at 0.9 Å"], "other_endings": [], "bonding": "shortest distance across 3.56 Å (Sb–N, the film's atom first); contacts within 1.17 times their covalent radii and 0.7 Å of both atoms' shortest: none", "structure": {"cell_A": [[-2.502, 8.668, 0.0], [-8.758, -2.167, 0.0], [0.0, 0.0, 60.48]], "symbols": "B N B N B N B N B N B N B N B N B N B N B N B N B N B N B N B N B N B N B N B N B N B N B N B N B N B N B N B N B N B N B N B N B N B N B N B N B N B N B N B N B N B N B N B N B N B N B N B N B N B N B N B N B N B N B N B N B N B N B N B N B N B N B N B N B N B N B N B N B N B N B N B N B N B N B N B N B N B N B N B N B N B N B N B N B N B N B N B N B N B N Sb Sb Ba Ba Ba Ba Ba Ba Sb Sb Sb Sb Ba Ba Ba Ba Sb Sb Sb Sb Ba Ba Ba Ba Ba Ba Sb Sb Sb Sb Ba Ba Ba Ba Sb Sb Sb Sb Ba Ba Ba Ba Ba Ba Sb Sb Sb Sb Ba Ba Ba Ba Sb Sb", "substrate_atoms": 180, "positions_from_the_learned_potential_A": [[-7.49, 1.44, 7.92], [-6.24, 0.72, 7.92], [-6.27, 0.71, 11.24], [-7.52, 1.44, 11.24], [-7.51, 1.44, 14.61], [-6.26, 0.72, 14.61], [-6.26, 0.72, 17.84], [-7.51, 1.44, 17.84], [-7.5, 1.44, 21.2], [-6.25, 0.72, 21.21], [-6.26, 0.71, 24.55], [-7.51, 1.44, 24.56], [-8.74, 3.61, 7.92], [-7.49, 2.89, 7.92], [-7.52, 2.88, 11.24], [-8.77, 3.6, 11.24], [-8.76, 3.61, 14.61], [-7.51, 2.89, 14.61], [-7.51, 2.89, 17.84], [-8.76, 3.61, 17.84], [-8.75, 3.61, 21.21], [-7.5, 2.89, 21.21], [-7.51, 2.88, 24.53], [-8.76, 3.6, 24.56], [-9.99, 5.78, 7.92], [-8.74, 5.06, 7.92], [-8.77, 5.05, 11.24], [-10.02, 5.77, 11.24], [-10.01, 5.78, 14.61], [-8.76, 5.06, 14.61], [-8.76, 5.06, 17.84], [-10.01, 5.78, 17.84], [-10.01, 5.78, 21.21], [-8.75, 5.06, 21.21], [-8.76, 5.05, 24.52], [-10.01, 5.77, 24.51], [-4.99, 1.44, 7.92], [-3.74, 0.72, 7.92], [-3.76, 0.71, 11.24], [-5.01, 1.44, 11.24], [-5.0, 1.44, 14.61], [-3.75, 0.72, 14.61], [-3.75, 0.72, 17.84], [-5.0, 1.44, 17.84], [-5.0, 1.44, 21.21], [-3.75, 0.72, 21.21], [-3.76, 0.71, 24.55], [-5.01, 1.44, 24.56], [-6.24, 3.61, 7.92], [-4.99, 2.89, 7.92], [-5.01, 2.88, 11.24], [-6.27, 3.6, 11.24], [-6.26, 3.61, 14.61], [-5.0, 2.89, 14.61], [-5.0, 2.89, 17.84], [-6.26, 3.61, 17.84], [-6.25, 3.61, 21.2], [-5.0, 2.89, 21.21], [-5.02, 2.88, 24.52], [-6.26, 3.6, 24.45], [-7.49, 5.78, 7.92], [-6.24, 5.06, 7.92], [-6.27, 5.05, 11.24], [-7.52, 5.77, 11.24], [-7.51, 5.78, 14.61], [-6.26, 5.06, 14.61], [-6.26, 5.06, 17.84], [-7.51, 5.78, 17.84], [-7.5, 5.78, 21.2], [-6.25, 5.06, 21.2], [-6.26, 5.04, 24.51], [-7.51, 5.77, 24.54], [-6.24, -0.72, 7.92], [-7.49, 7.22, 7.92], [-7.52, 7.21, 11.24], [-6.27, -0.73, 11.24], [-6.26, -0.72, 14.61], [-7.51, 7.22, 14.61], [-7.51, 7.22, 17.84], [-6.26, -0.72, 17.84], [-6.25, -0.72, 21.2], [-7.5, 7.22, 21.21], [-7.51, 7.21, 24.56], [-6.26, -0.73, 24.57], [-2.49, 1.44, 7.92], [-1.23, 0.72, 7.92], [-1.26, 0.71, 11.24], [-2.51, 1.44, 11.24], [-2.5, 1.44, 14.61], [-1.25, 0.72, 14.61], [-1.25, 0.72, 17.84], [-2.5, 1.44, 17.84], [-2.5, 1.44, 21.2], [-1.25, 0.72, 21.2], [-1.25, 0.71, 24.48], [-2.51, 1.44, 24.52], [-3.74, 3.61, 7.92], [-2.49, 2.89, 7.92], [-2.51, 2.88, 11.24], [-3.76, 3.6, 11.24], [-3.75, 3.61, 14.61], [-2.5, 2.89, 14.61], [-2.5, 2.89, 17.84], [-3.75, 3.61, 17.84], [-3.75, 3.61, 21.21], [-2.5, 2.89, 21.21], [-2.51, 2.88, 24.52], [-3.76, 3.6, 24.54], [-4.99, 5.78, 7.92], [-3.74, 5.06, 7.92], [-3.76, 5.05, 11.24], [-5.01, 5.77, 11.24], [-5.0, 5.78, 14.61], [-3.75, 5.06, 14.61], [-3.75, 5.06, 17.84], [-5.0, 5.78, 17.84], [-5.0, 5.78, 21.2], [-3.75, 5.05, 21.21], [-3.76, 5.05, 24.54], [-5.01, 5.77, 24.52], [-3.74, -0.72, 7.92], [-4.99, 7.22, 7.92], [-5.01, 7.21, 11.24], [-3.76, -0.73, 11.24], [-3.75, -0.72, 14.61], [-5.0, 7.22, 14.61], [-5.0, 7.22, 17.84], [-3.75, -0.72, 17.84], [-3.75, -0.72, 21.2], [-5.0, 7.22, 21.21], [-5.01, 7.22, 24.51], [-3.76, -0.73, 24.57], [-8.74, -0.72, 7.92], [-7.49, -1.44, 7.92], [-7.52, -1.45, 11.24], [-8.77, -0.73, 11.24], [-8.76, -0.72, 14.61], [-7.51, -1.44, 14.61], [-7.51, -1.44, 17.84], [-8.76, -0.72, 17.84], [-8.75, -0.72, 21.2], [-7.5, -1.44, 21.2], [-7.52, -1.45, 24.51], [-8.76, -0.73, 24.44], [-1.23, 3.61, 7.92], [-8.74, 0.72, 7.92], [-8.77, 0.71, 11.24], [-1.26, 3.6, 11.24], [-1.25, 3.61, 14.61], [-8.76, 0.72, 14.61], [-8.76, 0.72, 17.84], [-1.25, 3.61, 17.84], [-1.25, 3.61, 21.21], [-8.75, 0.72, 21.21], [-8.76, 0.71, 24.52], [-1.26, 3.6, 24.56], [-2.49, 5.78, 7.92], [-9.99, 2.89, 7.92], [-10.02, 2.88, 11.24], [-2.51, 5.77, 11.24], [-2.5, 5.78, 14.61], [-10.01, 2.89, 14.61], [-10.01, 2.89, 17.84], [-2.5, 5.78, 17.84], [-2.5, 5.78, 21.21], [-10.01, 2.89, 21.21], [-10.01, 2.88, 24.56], [-2.51, 5.77, 24.57], [-3.74, 7.95, 7.92], [-2.49, 7.22, 7.92], [-2.51, 7.21, 11.24], [-3.76, 7.94, 11.24], [-3.75, 7.95, 14.61], [-2.5, 7.22, 14.61], [-2.5, 7.22, 17.84], [-3.75, 7.95, 17.84], [-3.75, 7.95, 21.2], [-2.5, 7.22, 21.21], [-2.51, 7.22, 24.51], [-3.76, 7.94, 24.47], [-5.96, 3.85, 52.56], [-0.34, 0.59, 52.55], [-6.79, 0.71, 51.63], [-2.74, 2.93, 51.66], [-5.14, 6.98, 51.62], [-9.19, 4.77, 51.67], [-5.97, 3.85, 49.05], [-0.34, 0.6, 49.04], [-3.99, 0.76, 49.13], [-7.94, 6.94, 49.13], [-2.83, 5.66, 49.13], [-9.1, 2.04, 49.14], [-5.34, 7.12, 46.5], [-9.26, 4.59, 46.48], [-6.59, 0.57, 46.5], [-2.68, 3.11, 46.48], [-5.97, 3.85, 45.57], [-0.34, 0.59, 45.52], [-1.58, 4.93, 43.69], [-4.71, -0.48, 43.74], [-2.21, 1.66, 42.75], [-7.05, 2.02, 42.78], [-9.71, 6.04, 42.75], [-4.88, 5.67, 42.78], [-1.59, 4.93, 40.15], [-4.71, -0.48, 40.15], [-8.36, -0.32, 40.15], [-3.57, 8.02, 40.15], [-7.22, 4.58, 40.15], [-4.72, 3.12, 40.15], [-9.72, 6.04, 37.54], [-4.88, 5.67, 37.52], [-2.21, 1.65, 37.54], [-7.06, 2.02, 37.52], [-1.59, 4.93, 36.61], [-4.72, -0.49, 36.56], [-5.96, 3.85, 34.73], [-0.33, 0.6, 34.78], [-6.59, 0.57, 33.8], [-2.68, 3.1, 33.82], [-5.34, 7.12, 33.8], [-9.25, 4.59, 33.83], [-5.97, 3.84, 31.3], [-0.33, 0.61, 31.3], [-3.99, 0.75, 31.15], [-7.93, 6.95, 31.16], [-2.83, 5.66, 31.15], [-9.1, 2.05, 31.15], [-5.18, 7.01, 28.59], [-9.21, 4.75, 28.54], [-6.7, 0.67, 28.55], [-2.72, 2.97, 28.53], [-5.98, 3.84, 27.93], [-0.34, 0.61, 27.93]], "relaxed_positions_A": [[-7.49, 1.44, 7.92], [-6.24, 0.72, 7.92], [-6.27, 0.71, 11.24], [-7.52, 1.44, 11.24], [-7.51, 1.44, 14.61], [-6.26, 0.72, 14.61], [-6.26, 0.72, 17.84], [-7.51, 1.44, 17.84], [-7.5, 1.44, 21.14], [-6.25, 0.72, 21.15], [-6.26, 0.72, 24.47], [-7.51, 1.44, 24.47], [-8.74, 3.61, 7.92], [-7.49, 2.89, 7.92], [-7.52, 2.88, 11.24], [-8.77, 3.6, 11.24], [-8.76, 3.61, 14.61], [-7.51, 2.89, 14.61], [-7.51, 2.89, 17.84], [-8.76, 3.61, 17.84], [-8.75, 3.61, 21.14], [-7.5, 2.89, 21.14], [-7.5, 2.89, 24.45], [-8.76, 3.61, 24.48], [-9.99, 5.78, 7.92], [-8.74, 5.06, 7.92], [-8.77, 5.05, 11.24], [-10.02, 5.77, 11.24], [-10.01, 5.78, 14.61], [-8.76, 5.06, 14.61], [-8.76, 5.06, 17.84], [-10.01, 5.78, 17.84], [-10.0, 5.78, 21.14], [-8.75, 5.06, 21.14], [-8.76, 5.05, 24.45], [-10.01, 5.77, 24.44], [-4.99, 1.44, 7.92], [-3.74, 0.72, 7.92], [-3.76, 0.71, 11.24], [-5.01, 1.44, 11.24], [-5.0, 1.44, 14.61], [-3.75, 0.72, 14.61], [-3.75, 0.72, 17.84], [-5.0, 1.44, 17.84], [-5.0, 1.45, 21.14], [-3.75, 0.72, 21.14], [-3.75, 0.72, 24.46], [-5.01, 1.44, 24.46], [-6.24, 3.61, 7.92], [-4.99, 2.89, 7.92], [-5.01, 2.88, 11.24], [-6.27, 3.6, 11.24], [-6.26, 3.61, 14.61], [-5.0, 2.89, 14.61], [-5.0, 2.89, 17.84], [-6.26, 3.61, 17.84], [-6.25, 3.61, 21.14], [-5.0, 2.89, 21.14], [-5.01, 2.89, 24.43], [-6.26, 3.61, 24.36], [-7.49, 5.78, 7.92], [-6.24, 5.06, 7.92], [-6.27, 5.05, 11.24], [-7.52, 5.77, 11.24], [-7.51, 5.78, 14.61], [-6.26, 5.06, 14.61], [-6.26, 5.06, 17.84], [-7.51, 5.78, 17.84], [-7.5, 5.78, 21.14], [-6.25, 5.06, 21.14], [-6.26, 5.05, 24.43], [-7.51, 5.77, 24.45], [-6.24, -0.72, 7.92], [-7.49, 7.22, 7.92], [-7.52, 7.21, 11.24], [-6.27, -0.73, 11.24], [-6.26, -0.72, 14.61], [-7.51, 7.22, 14.61], [-7.51, 7.22, 17.84], [-6.26, -0.72, 17.84], [-6.25, -0.72, 21.14], [-7.5, 7.22, 21.15], [-7.51, 7.22, 24.47], [-6.26, -0.73, 24.49], [-2.49, 1.44, 7.92], [-1.23, 0.72, 7.92], [-1.26, 0.71, 11.24], [-2.51, 1.44, 11.24], [-2.5, 1.44, 14.61], [-1.25, 0.72, 14.61], [-1.25, 0.72, 17.84], [-2.5, 1.44, 17.84], [-2.5, 1.45, 21.14], [-1.25, 0.72, 21.14], [-1.25, 0.72, 24.42], [-2.51, 1.44, 24.43], [-3.74, 3.61, 7.92], [-2.49, 2.89, 7.92], [-2.51, 2.88, 11.24], [-3.76, 3.6, 11.24], [-3.75, 3.61, 14.61], [-2.5, 2.89, 14.61], [-2.5, 2.89, 17.84], [-3.75, 3.61, 17.84], [-3.75, 3.61, 21.14], [-2.5, 2.89, 21.14], [-2.51, 2.88, 24.44], [-3.76, 3.6, 24.44], [-4.99, 5.78, 7.92], [-3.74, 5.06, 7.92], [-3.76, 5.05, 11.24], [-5.01, 5.77, 11.24], [-5.0, 5.78, 14.61], [-3.75, 5.06, 14.61], [-3.75, 5.06, 17.84], [-5.0, 5.78, 17.84], [-5.0, 5.78, 21.14], [-3.75, 5.06, 21.14], [-3.76, 5.05, 24.45], [-5.01, 5.78, 24.43], [-3.74, -0.72, 7.92], [-4.99, 7.22, 7.92], [-5.01, 7.21, 11.24], [-3.76, -0.73, 11.24], [-3.75, -0.72, 14.61], [-5.0, 7.22, 14.61], [-5.0, 7.22, 17.84], [-3.75, -0.72, 17.84], [-3.75, -0.72, 21.14], [-5.0, 7.22, 21.14], [-5.0, 7.22, 24.43], [-3.76, -0.73, 24.5], [-8.74, -0.72, 7.92], [-7.49, -1.44, 7.92], [-7.52, -1.45, 11.24], [-8.77, -0.73, 11.24], [-8.76, -0.72, 14.61], [-7.51, -1.44, 14.61], [-7.51, -1.44, 17.84], [-8.76, -0.72, 17.84], [-8.75, -0.72, 21.14], [-7.5, -1.44, 21.14], [-7.52, -1.45, 24.44], [-8.76, -0.73, 24.37], [-1.23, 3.61, 7.92], [-8.74, 0.72, 7.92], [-8.77, 0.71, 11.24], [-1.26, 3.6, 11.24], [-1.25, 3.61, 14.61], [-8.76, 0.72, 14.61], [-8.76, 0.72, 17.84], [-1.25, 3.61, 17.84], [-1.24, 3.61, 21.14], [-8.75, 0.72, 21.14], [-8.76, 0.71, 24.45], [-1.25, 3.61, 24.48], [-2.49, 5.78, 7.92], [-9.99, 2.89, 7.92], [-10.02, 2.88, 11.24], [-2.51, 5.77, 11.24], [-2.5, 5.78, 14.61], [-10.01, 2.89, 14.61], [-10.01, 2.89, 17.84], [-2.5, 5.78, 17.84], [-2.49, 5.78, 21.14], [-10.0, 2.89, 21.15], [-10.01, 2.89, 24.47], [-2.51, 5.77, 24.47], [-3.74, 7.95, 7.92], [-2.49, 7.22, 7.92], [-2.51, 7.21, 11.24], [-3.76, 7.94, 11.24], [-3.75, 7.95, 14.61], [-2.5, 7.22, 14.61], [-2.5, 7.22, 17.84], [-3.75, 7.95, 17.84], [-3.75, 7.94, 21.14], [-2.49, 7.22, 21.14], [-2.51, 7.22, 24.44], [-3.76, 7.94, 24.39], [-5.99, 3.86, 52.61], [-0.36, 0.6, 52.6], [-6.81, 0.72, 51.69], [-2.76, 2.94, 51.72], [-5.17, 6.99, 51.68], [-9.22, 4.78, 51.72], [-5.99, 3.86, 49.1], [-0.36, 0.61, 49.09], [-4.02, 0.77, 49.19], [-7.96, 6.95, 49.18], [-2.86, 5.67, 49.18], [-9.12, 2.05, 49.19], [-5.37, 7.14, 46.55], [-9.28, 4.6, 46.53], [-6.62, 0.58, 46.55], [-2.7, 3.12, 46.53], [-5.99, 3.86, 45.62], [-0.36, 0.61, 45.57], [-1.61, 4.94, 43.74], [-4.74, -0.47, 43.79], [-2.24, 1.67, 42.81], [-7.08, 2.03, 42.83], [-9.74, 6.05, 42.81], [-4.9, 5.68, 42.83], [-1.61, 4.94, 40.2], [-4.74, -0.47, 40.2], [-8.39, -0.31, 40.2], [-3.6, 8.03, 40.2], [-7.25, 4.59, 40.2], [-4.74, 3.13, 40.2], [-9.75, 6.05, 37.6], [-4.9, 5.68, 37.57], [-2.24, 1.66, 37.6], [-7.08, 2.03, 37.57], [-1.62, 4.94, 36.66], [-4.74, -0.48, 36.62], [-5.99, 3.86, 34.79], [-0.36, 0.61, 34.83], [-6.62, 0.58, 33.85], [-2.7, 3.12, 33.87], [-5.36, 7.14, 33.85], [-9.28, 4.6, 33.88], [-5.99, 3.86, 31.3], [-0.36, 0.61, 31.31], [-4.02, 0.77, 31.2], [-7.96, 6.95, 31.2], [-2.86, 5.66, 31.21], [-9.13, 2.06, 31.21], [-5.25, 7.04, 28.63], [-9.25, 4.72, 28.6], [-6.74, 0.68, 28.63], [-2.73, 3.0, 28.61], [-5.99, 3.86, 27.89], [-0.36, 0.61, 27.9]], "largest_force_eV_per_A": 0.112}, "run_times": ["structure search with the learned potential PET-MAD and D3 (234 atoms): 990 s on 16 vCPUs (AMD EPYC).", "r²SCAN+rVV10 potentials and edges of a bulk crystal in our DFT code, 2 runs (4 to 18 atoms): 3 to 13 s each on 16 vCPUs (AMD EPYC).", "HSE06 band edges of a bulk crystal in our DFT code, 2 runs (4 to 18 atoms): 4 to 25 s each on 16 vCPUs (AMD EPYC).", "r²SCAN+rVV10 relaxation of a slab in our DFT code, 3 runs (54 to 234 atoms): 75 to 1,068 s each on 16 vCPUs (Intel Xeon).", "r²SCAN+rVV10 single point of a slab in our DFT code (234 atoms): 250 s on 60 vCPUs (Intel Xeon).", "r²SCAN+rVV10 single point of a slab in our DFT code, 2 runs (54 to 180 atoms): 130 to 131 s each on 16 vCPUs (Intel Xeon)."]}